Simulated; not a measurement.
{"material": "Pm-3m TmMg(110) on Fm-3m Mg₂Sn(111)", "family": "metals on semiconductors and insulators", "design": {"substrate": "Mg2Sn", "film": "TmMg", "fit": 1}, "method": "One abrupt interface between two stoichiometric slabs in vacuum, at 0 K, with the film strained to the substrate. Indices are on the axes of each space group's standard setting. Each crystal was relaxed beforehand in r²SCAN+rVV10 in VASP. The learned potential PET-MAD ranked its faces and endings, and with D3 chose the arrangement, and but for magnetic metals and some other magnets set the film's thinning and inner displacements and each slab's far face, which DFT holds as they are. r²SCAN+rVV10 in our DFT code (PAW, 480 eV, dipole correction) relaxed up to 6 Å on each side of the interface, and the same atoms of each slab alone, for up to three pairs of endings. The values are those of the pair with the highest work of separation less the cost of its two cuts, which is the potential's less what the bare slabs gain in DFT. Band edges are those of the unstrained bulk crystals in HSE06, plus any spin–orbit shift from r²SCAN in VASP, lined up by the atoms' potentials in each slab's middle, and followed to the interface along any field there.", "check_against_measurements": {"summary": "The barriers were compared with published measurements on 249 pairs, whatever face was measured and with a pair's two barriers related by its measured gap, and were 0.45 eV off for electrons and 0.53 for holes (root mean square), with the largest misses on wide gaps. Their differences between two substrates under one metal beat predicting none, though for electrons only narrowly without the gaps of over 5 eV, but those between two metals on one substrate didn't: they were 0.44 eV off against 0.38, though 70% of those measured at 0.2 eV or more had the right sign. The works were compared with those of 62 pairs, mostly from liquid drops on ceramics or glass and then raised by 28% (the median by which the solid metals' calculated surface energies exceed their liquids' measured surface tensions), and were 0.76 J/m² too high on average, most of all on nitrides, SiC and diamond, and their differences were worse than predicting none (1.04 against 0.54 J/m²). The dipole is unchecked. Where two metals' barriers were calculated to differ by 0.65 eV or more, the measured difference was typically a third of that, so a ranking of metals is the calculation's, and may not hold in real contacts. The 25 electron barriers that were calculated at 0.6 eV or less, with 1.5 eV or more for holes, were 0.5 eV too low on average. About a fifth of the library was added after this comparison: most of its magnets, ordered alloys and semimetals, every crystal of over 24 atoms, and those with Pr, Nd or a noble gas. Eleven electron barriers with those metals, seven of them Cr's, were then 0.77 eV off, or 0.43 without Cr on BN, which was 2.2 eV too low. Three more were stopped unfinished.", "properties": {"electron barrier": {"bar": "missed, with an error in a change of substrate of 0.63 eV, against a bar of 0.40 and 1.31 for predicting no change", "least_change_taken_as_resolved": "0.65 eV"}, "hole barrier": {"bar": "missed, with an error in a change of substrate of 0.80 eV, against a bar of 0.40 and 1.71 for predicting no change", "least_change_taken_as_resolved": "0.8 eV"}}, "failed": {"a barrier's change between two metals on one substrate": "an error of 0.44 eV, against a bar of 0.40 and 0.38 for predicting no change", "work of separation": "an error in a change of 1.04 J/m², against a bar of 0.45 and 0.54 for predicting no change"}}, "known_limit": "Against measurements of liquid metals on crystals with a gap, this method's works of separation did worse than predicting no change. They are those of ideal, clean faces, and can be many times the measured ones, above all on diamond, SiC and nitrides. Where our DFT code holds a lanthanide's 4f shell in the core, it uses pslibrary's PAW files with an added f projector. That projector was set by agreement with VASP, so a repeat in VASP isn't wholly independent. Our DFT code often warns that a k-mesh, which is shifted off Γ, lacks the crystal's symmetry. For 107 bulk crystals with that warning, the HSE06 gaps were within 0.1 eV of VASP's. Its effect on the slabs is untested.", "warnings": ["The 4f electrons of Tm are held in the core, as for a trivalent atom, by pslibrary's PAW files with an added f projector that was set by agreement with VASP.", "Nothing tests how far the two crystals would react in time, or whether this interface could be grown. Other faces, endings or oxygen contents can give very different values."], "caution": "Some of these results are doubtful; see the notes after them.", "substrate": {"formula": "Mg2Sn", "space_group": "Fm-3m", "lattice_lengths_A": [6.737, 6.737, 6.737], "face": "(111)", "cells_in_the_ending": 1, "outer_planes_before_relaxing": "Mg, Sn at 1.0 Å, Mg at 1.9 Å", "on_the_relaxed_bare_face": "each element's outermost atom lies at a depth of 0.0 Å for Mg and 0.6 Å for Sn", "hse06_gap_eV": 0.04, "r2scan_rvv10_gap_without_spin_orbit_coupling_eV": 0.2, "spin_orbit_coupling_included": true, "bare_ionisation_energy_eV": 3.21, "bare_electron_affinity_eV": 3.17}, "film": {"formula": "TmMg", "space_group": "Pm-3m", "lattice_lengths_A": [3.736, 3.736, 3.736], "face": "(110)", "cells_in_the_ending": 1, "outer_planes_before_relaxing": "TmMg, TmMg at 2.6 Å", "on_the_relaxed_bare_face": "each element's outermost atom lies at a depth of 0.0 Å for Mg and 0.3 Å for Tm", "note": "The lattice lengths are the unstrained crystal's, and the bare levels the strained film's.", "bare_work_function_eV": 3.85}, "fit": "8 cells of TmMg(110) on 8 of Mg₂Sn(111), with [1-11] along [2-31], in 157.2 Å² and 224 atoms; the film is strained by +2.5% and −2.9% in the plane and +0.2% along its normal", "values": {"electron_barrier_eV": -0.11, "hole_barrier_eV": 0.15, "work_of_separation_J_per_m2": 1.25, "shortest_distance_across_A": 2.8, "interface_dipole_eV": 0.78}, "standard_errors": {"electron_barrier_eV": 0.2, "hole_barrier_eV": 0.2, "interface_dipole_eV": 0.2}, "definitions": {"electron_barrier_eV": "The substrate's conduction edge less the Fermi level.", "hole_barrier_eV": "The Fermi level less the substrate's valence edge.", "work_of_separation_J_per_m2": "The energy to part the interface into two relaxed slabs, with the film still strained.", "shortest_distance_across_A": "The shortest distance between an atom of the substrate and one of the film.", "interface_dipole_eV": "How far joining raises the film's levels against the substrate's, from where a common vacuum level puts them.", "standard_errors": "Rough allowances for tied endings, a field in a slab, charge in r²SCAN's bands or a semimetal's gap on the k-mesh. They aren't statistical, and leave out the method's own error."}, "search": ["the learned potential PET-MAD, with D3's dispersion, relaxed 32 placings, and has a work of separation of 1.29 J/m² for this one", "Mg₂Sn ends, before relaxing and in one cell of its face, in Mg, Sn at 1.0 Å, Mg at 1.9 Å", "TmMg ends, before relaxing and in one cell of its face, in TmMg, TmMg at 2.6 Å", "the potential has no spin, and was given Y in place of Tm"], "other_endings": [], "bonding": "shortest distance across 2.80 Å (Mg–Mg, the film's atom first); contacts within 1.17 times their covalent radii and 0.7 Å of both atoms' shortest: Mg–Mg 5.7 per nm² at 2.80–3.27 Å, Tm–Mg 8.9 per nm² at 3.02–3.67 Å, Mg–Sn 1.9 per nm² at 3.16–3.18 Å, Tm–Sn 5.7 per nm² at 3.23–3.75 Å", "structure": {"cell_A": [[-2.382, 12.377, 0.0], [-11.91, -4.126, 0.0], [0.0, 0.0, 48.0]], "symbols": "Mg Sn Mg Mg Sn Mg Mg Sn Mg Mg Sn Mg Mg Sn Mg Mg Sn Mg Mg Sn Mg Mg Sn Mg Mg Sn Mg Mg Sn Mg Mg Sn Mg Mg Sn Mg Mg Sn Mg Mg Sn Mg Mg Sn Mg Mg Sn Mg Mg Sn Mg Mg Sn Mg Mg Sn Mg Mg Sn Mg Mg Sn Mg Mg Sn Mg Mg Sn Mg Mg Sn Mg Mg Sn Mg Mg Sn Mg Mg Sn Mg Mg Sn Mg Mg Sn Mg Mg Sn Mg Mg Sn Mg Mg Sn Mg Mg Sn Mg Mg Sn Mg Mg Sn Mg Mg Sn Mg Mg Sn Mg Mg Sn Mg Mg Sn Mg Mg Sn Mg Mg Sn Mg Mg Sn Mg Mg Sn Mg Mg Sn Mg Mg Sn Mg Mg Sn Mg Mg Sn Mg Mg Sn Mg Tm Mg Tm Mg Tm Mg Tm Mg Tm Mg Tm Mg Tm Mg Tm Mg Tm Mg Tm Mg Tm Mg Tm Mg Tm Mg Tm Mg Tm Mg Tm Mg Tm Mg Tm Mg Tm Mg Tm Mg Tm Mg Tm Mg Tm Mg Tm Mg Tm Mg Tm Mg Tm Mg Tm Mg Tm Mg Tm Mg Tm Mg Tm Mg Tm Mg Tm Mg Tm Mg Tm Mg Tm Mg Tm Mg Tm Mg Tm Mg", "substrate_atoms": 144, "positions_from_the_learned_potential_A": [[-9.53, -0.0, 6.89], [-7.15, 1.37, 7.54], [-9.53, 2.75, 8.63], [-7.14, 1.37, 10.51], [-9.53, 2.75, 11.52], [-9.53, 0.0, 12.49], [-9.53, 2.75, 14.43], [-9.53, 0.0, 15.41], [-7.15, 1.38, 16.38], [-9.53, 0.0, 18.32], [-7.15, 1.38, 19.3], [-9.53, 2.75, 20.27], [-7.15, 1.38, 22.21], [-9.53, 2.75, 23.19], [-9.55, 0.04, 24.2], [-9.45, 2.88, 26.05], [-9.56, 0.2, 27.28], [-6.96, 1.25, 27.95], [-11.91, 4.13, 6.89], [-9.53, 5.5, 7.54], [-11.91, 6.87, 8.63], [-9.53, 5.5, 10.51], [-11.91, 6.88, 11.52], [-11.91, 4.13, 12.49], [-11.91, 6.88, 14.43], [-11.91, 4.13, 15.41], [-9.53, 5.5, 16.38], [-11.91, 4.13, 18.32], [-9.53, 5.5, 19.3], [-11.91, 6.88, 20.27], [-9.53, 5.5, 22.21], [-11.91, 6.88, 23.19], [-11.91, 4.14, 24.19], [-11.9, 6.98, 26.0], [-11.83, 4.32, 27.18], [-9.45, 5.76, 27.97], [-4.76, -0.0, 6.89], [-2.38, 1.37, 7.54], [-4.76, 2.75, 8.63], [-2.38, 1.37, 10.51], [-4.76, 2.75, 11.52], [-4.76, 0.0, 12.49], [-4.76, 2.75, 14.43], [-4.76, 0.0, 15.41], [-2.38, 1.38, 16.38], [-4.76, 0.0, 18.32], [-2.38, 1.38, 19.3], [-4.76, 2.75, 20.27], [-2.38, 1.38, 22.21], [-4.76, 2.75, 23.19], [-4.77, -0.02, 24.07], [-4.69, 2.64, 26.11], [-4.82, -0.19, 26.92], [-2.49, 1.02, 27.84], [-7.14, 4.13, 6.89], [-4.76, 5.5, 7.54], [-7.14, 6.87, 8.63], [-4.76, 5.5, 10.51], [-7.15, 6.88, 11.52], [-7.15, 4.13, 12.49], [-7.15, 6.88, 14.43], [-7.15, 4.13, 15.41], [-4.76, 5.5, 16.38], [-7.15, 4.13, 18.32], [-4.76, 5.5, 19.3], [-7.15, 6.88, 20.27], [-4.76, 5.5, 22.21], [-7.15, 6.88, 23.19], [-7.11, 4.13, 24.2], [-7.21, 6.86, 26.04], [-7.1, 4.11, 27.28], [-4.58, 5.39, 27.72], [-9.53, 8.25, 6.89], [-7.15, 9.63, 7.54], [-7.14, -1.38, 8.63], [-7.14, 9.63, 10.51], [-7.15, -1.38, 11.52], [-9.53, 8.25, 12.49], [-7.15, -1.38, 14.43], [-9.53, 8.25, 15.41], [-7.15, 9.63, 16.38], [-9.53, 8.25, 18.32], [-7.15, 9.63, 19.3], [-7.15, -1.38, 20.27], [-7.15, 9.63, 22.21], [-7.15, -1.38, 23.19], [-9.54, 8.27, 24.12], [-7.25, -1.34, 26.03], [-9.61, 8.37, 27.03], [-7.14, 9.49, 27.98], [-14.29, 8.25, 6.89], [-9.53, -2.75, 7.54], [-11.91, -1.38, 8.63], [-9.53, -2.75, 10.51], [-11.91, -1.38, 11.52], [0.0, 0.0, 12.49], [-11.91, -1.38, 14.43], [0.0, 0.0, 15.41], [-9.53, -2.75, 16.38], [0.0, 0.0, 18.32], [-9.53, -2.75, 19.3], [-11.91, -1.38, 20.27], [-9.53, -2.75, 22.21], [-11.91, -1.38, 23.19], [-2.39, 12.36, 24.16], [-11.87, -1.4, 26.09], [-14.26, 8.21, 27.14], [-9.6, -2.59, 27.94], [-2.38, 4.13, 6.89], [-11.91, 1.37, 7.54], [-2.38, 6.87, 8.63], [-11.91, 1.37, 10.51], [-2.38, 6.88, 11.52], [-2.38, 4.13, 12.49], [-2.38, 6.88, 14.43], [-2.38, 4.13, 15.41], [-11.91, 1.38, 16.38], [-2.38, 4.13, 18.32], [-11.91, 1.38, 19.3], [-2.38, 6.88, 20.27], [-11.91, 1.38, 22.21], [-2.38, 6.88, 23.19], [-2.36, 4.11, 24.26], [-2.39, 6.85, 26.04], [-2.23, 3.9, 27.44], [-11.97, 1.61, 27.58], [-4.76, 8.25, 6.89], [-2.38, 9.63, 7.54], [-4.76, 11.0, 8.63], [-2.38, 9.63, 10.51], [-4.76, 11.0, 11.52], [-4.76, 8.25, 12.49], [-4.76, 11.0, 14.43], [-4.76, 8.25, 15.41], [-2.38, 9.63, 16.38], [-4.76, 8.25, 18.32], [-2.38, 9.63, 19.3], [-4.76, 11.0, 20.27], [-2.38, 9.63, 22.21], [-4.76, 11.0, 23.19], [-4.76, 8.23, 24.13], [-4.81, 10.89, 26.0], [-4.83, 8.13, 27.04], [-2.51, 9.58, 27.6], [-6.29, 5.63, 40.94], [-5.69, 2.53, 41.11], [-4.36, 3.83, 38.41], [-7.63, 4.35, 38.31], [-6.3, 5.64, 35.66], [-5.7, 2.55, 35.66], [-4.43, 3.92, 32.95], [-7.76, 4.31, 32.74], [-6.58, 5.89, 30.11], [-5.71, 2.83, 30.2], [-2.42, 2.02, 40.94], [-4.2, 11.3, 41.11], [-0.49, 0.22, 38.41], [-3.76, 0.74, 38.31], [-2.43, 2.03, 35.66], [-4.21, 11.31, 35.66], [-0.53, 0.27, 33.05], [-3.89, 0.78, 33.11], [-2.42, 2.14, 30.7], [-3.85, 11.43, 30.1], [-8.97, 3.05, 40.94], [-8.37, -0.05, 41.11], [-7.04, 1.25, 38.41], [-10.31, 1.77, 38.31], [-8.98, 3.06, 35.66], [-8.38, -0.03, 35.66], [-7.07, 1.25, 32.81], [-10.31, 1.7, 32.79], [-9.27, 2.9, 29.63], [-8.36, -0.27, 30.19], [-5.1, -0.56, 40.94], [-6.88, 8.72, 41.11], [-5.55, 10.02, 38.41], [-6.44, -1.84, 38.31], [-5.11, -0.55, 35.66], [-6.89, 8.74, 35.66], [-5.38, 10.17, 33.01], [-6.28, -1.81, 32.86], [-4.83, -0.36, 30.16], [-6.87, 8.92, 30.77], [-3.61, 8.21, 40.94], [-3.01, 5.11, 41.11], [-1.68, 6.41, 38.41], [-4.95, 6.92, 38.31], [-3.62, 8.22, 35.66], [-3.02, 5.13, 35.66], [-1.77, 6.42, 32.92], [-5.07, 7.02, 32.89], [-3.85, 8.22, 30.14], [-3.05, 5.19, 30.22], [-11.65, 0.47, 40.94], [-11.05, -2.62, 41.11], [-9.72, -1.33, 38.41], [-1.08, 3.31, 38.31], [-11.66, 0.48, 35.66], [-11.06, -2.61, 35.66], [-9.61, -1.42, 32.97], [-1.0, 3.4, 33.11], [-11.64, 0.16, 30.27], [-10.96, -2.93, 30.49], [-10.16, 9.24, 40.94], [-9.56, 6.14, 41.11], [-8.23, 7.44, 38.41], [-11.5, 7.96, 38.31], [-10.17, 9.25, 35.66], [-9.57, 6.16, 35.66], [-8.28, 7.44, 33.13], [-11.58, 7.79, 32.76], [-9.85, 8.97, 30.19], [-9.58, 5.91, 30.78], [-12.84, 6.66, 40.94], [-12.24, 3.56, 41.11], [-10.91, 4.86, 38.41], [-2.27, 9.5, 38.31], [-12.85, 6.67, 35.66], [-12.25, 3.58, 35.66], [-11.01, 4.71, 33.06], [-2.16, 9.61, 32.65], [-12.44, 6.58, 29.63], [-12.46, 3.39, 30.16]], "relaxed_positions_A": [[-9.53, -0.0, 6.89], [-7.15, 1.37, 7.54], [-9.53, 2.75, 8.63], [-7.14, 1.37, 10.51], [-9.53, 2.75, 11.52], [-9.53, 0.0, 12.49], [-9.53, 2.75, 14.43], [-9.53, 0.0, 15.41], [-7.15, 1.38, 16.38], [-9.53, 0.0, 18.32], [-7.15, 1.38, 19.3], [-9.53, 2.75, 20.27], [-7.15, 1.38, 22.21], [-9.53, 2.75, 23.19], [-9.55, 0.04, 24.22], [-9.45, 2.88, 26.09], [-9.56, 0.19, 27.3], [-6.99, 1.24, 28.02], [-11.91, 4.13, 6.89], [-9.53, 5.5, 7.54], [-11.91, 6.87, 8.63], [-9.53, 5.5, 10.51], [-11.91, 6.88, 11.52], [-11.91, 4.13, 12.49], [-11.91, 6.88, 14.43], [-11.91, 4.13, 15.41], [-9.53, 5.5, 16.38], [-11.91, 4.13, 18.32], [-9.53, 5.5, 19.3], [-11.91, 6.88, 20.27], [-9.53, 5.5, 22.21], [-11.91, 6.88, 23.19], [-11.9, 4.15, 24.21], [-11.92, 6.95, 26.03], [-11.83, 4.31, 27.22], [-9.43, 5.73, 27.99], [-4.76, -0.0, 6.89], [-2.38, 1.37, 7.54], [-4.76, 2.75, 8.63], [-2.38, 1.37, 10.51], [-4.76, 2.75, 11.52], [-4.76, 0.0, 12.49], [-4.76, 2.75, 14.43], [-4.76, 0.0, 15.41], [-2.38, 1.38, 16.38], [-4.76, 0.0, 18.32], [-2.38, 1.38, 19.3], [-4.76, 2.75, 20.27], [-2.38, 1.38, 22.21], [-4.76, 2.75, 23.19], [-4.78, -0.02, 24.1], [-4.71, 2.67, 26.11], [-4.84, -0.15, 26.95], [-2.52, 1.04, 27.87], [-7.14, 4.13, 6.89], [-4.76, 5.5, 7.54], [-7.14, 6.87, 8.63], [-4.76, 5.5, 10.51], [-7.15, 6.88, 11.52], [-7.15, 4.13, 12.49], [-7.15, 6.88, 14.43], [-7.15, 4.13, 15.41], [-4.76, 5.5, 16.38], [-7.15, 4.13, 18.32], [-4.76, 5.5, 19.3], [-7.15, 6.88, 20.27], [-4.76, 5.5, 22.21], [-7.15, 6.88, 23.19], [-7.11, 4.13, 24.24], [-7.18, 6.87, 26.07], [-7.09, 4.12, 27.38], [-4.6, 5.45, 27.82], [-9.53, 8.25, 6.89], [-7.15, 9.63, 7.54], [-7.14, -1.38, 8.63], [-7.14, 9.63, 10.51], [-7.15, -1.38, 11.52], [-9.53, 8.25, 12.49], [-7.15, -1.38, 14.43], [-9.53, 8.25, 15.41], [-7.15, 9.63, 16.38], [-9.53, 8.25, 18.32], [-7.15, 9.63, 19.3], [-7.15, -1.38, 20.27], [-7.15, 9.63, 22.21], [-7.15, -1.38, 23.19], [-9.54, 8.27, 24.16], [-7.25, -1.33, 26.05], [-9.64, 8.36, 27.07], [-7.21, 9.56, 27.97], [-14.29, 8.25, 6.89], [-9.53, -2.75, 7.54], [-11.91, -1.38, 8.63], [-9.53, -2.75, 10.51], [-11.91, -1.38, 11.52], [0.0, 0.0, 12.49], [-11.91, -1.38, 14.43], [0.0, 0.0, 15.41], [-9.53, -2.75, 16.38], [0.0, 0.0, 18.32], [-9.53, -2.75, 19.3], [-11.91, -1.38, 20.27], [-9.53, -2.75, 22.21], [-11.91, -1.38, 23.19], [-2.38, 12.37, 24.2], [-11.89, -1.4, 26.15], [-14.26, 8.22, 27.22], [-9.59, -2.59, 27.96], [-2.38, 4.13, 6.89], [-11.91, 1.37, 7.54], [-2.38, 6.87, 8.63], [-11.91, 1.37, 10.51], [-2.38, 6.88, 11.52], [-2.38, 4.13, 12.49], [-2.38, 6.88, 14.43], [-2.38, 4.13, 15.41], [-11.91, 1.38, 16.38], [-2.38, 4.13, 18.32], [-11.91, 1.38, 19.3], [-2.38, 6.88, 20.27], [-11.91, 1.38, 22.21], [-2.38, 6.88, 23.19], [-2.36, 4.09, 24.28], [-2.4, 6.85, 26.06], [-2.25, 3.92, 27.46], [-11.97, 1.6, 27.69], [-4.76, 8.25, 6.89], [-2.38, 9.63, 7.54], [-4.76, 11.0, 8.63], [-2.38, 9.63, 10.51], [-4.76, 11.0, 11.52], [-4.76, 8.25, 12.49], [-4.76, 11.0, 14.43], [-4.76, 8.25, 15.41], [-2.38, 9.63, 16.38], [-4.76, 8.25, 18.32], [-2.38, 9.63, 19.3], [-4.76, 11.0, 20.27], [-2.38, 9.63, 22.21], [-4.76, 11.0, 23.19], [-4.76, 8.23, 24.16], [-4.78, 10.92, 26.02], [-4.82, 8.18, 27.1], [-2.51, 9.57, 27.75], [-6.29, 5.61, 40.85], [-5.69, 2.52, 41.02], [-4.36, 3.82, 38.32], [-7.63, 4.33, 38.22], [-6.3, 5.63, 35.57], [-5.71, 2.53, 35.57], [-4.42, 3.88, 32.91], [-7.77, 4.29, 32.78], [-6.51, 5.76, 30.29], [-5.66, 2.75, 30.22], [-2.42, 2.0, 40.85], [-4.2, 11.29, 41.02], [-0.49, 0.21, 38.32], [-3.76, 0.72, 38.22], [-2.43, 2.02, 35.57], [-4.22, 11.3, 35.57], [-0.55, 0.26, 33.02], [-3.87, 0.76, 33.06], [-2.38, 2.08, 30.7], [-3.83, 11.39, 30.13], [-8.97, 3.04, 40.85], [-8.37, -0.06, 41.02], [-7.04, 1.24, 38.32], [-10.31, 1.75, 38.22], [-8.98, 3.05, 35.57], [-8.39, -0.04, 35.57], [-7.05, 1.25, 32.74], [-10.27, 1.73, 32.84], [-9.27, 2.89, 29.72], [-8.38, -0.28, 30.22], [-5.1, -0.57, 40.85], [-6.88, 8.71, 41.02], [-5.55, 10.01, 38.32], [-6.44, -1.86, 38.22], [-5.11, -0.56, 35.57], [-6.9, 8.72, 35.57], [-5.41, 10.13, 32.95], [-6.32, -1.83, 32.83], [-4.8, -0.37, 30.21], [-6.9, 8.86, 30.7], [-3.61, 8.19, 40.85], [-3.01, 5.1, 41.02], [-1.68, 6.4, 38.32], [-4.95, 6.91, 38.22], [-3.62, 8.21, 35.57], [-3.03, 5.11, 35.57], [-1.73, 6.42, 32.89], [-5.02, 6.98, 32.93], [-3.88, 8.15, 30.22], [-3.02, 5.16, 30.27], [-11.65, 0.46, 40.85], [-11.05, -2.64, 41.02], [-9.72, -1.34, 38.32], [-1.08, 3.3, 38.22], [-11.66, 0.47, 35.57], [-11.07, -2.62, 35.57], [-9.66, -1.39, 32.95], [-1.05, 3.37, 33.1], [-11.65, 0.25, 30.41], [-10.98, -2.89, 30.47], [-10.16, 9.22, 40.85], [-9.56, 6.13, 41.02], [-8.23, 7.43, 38.32], [-11.51, 7.94, 38.22], [-10.17, 9.24, 35.57], [-9.58, 6.14, 35.57], [-8.23, 7.43, 33.08], [-11.57, 7.82, 32.76], [-9.87, 8.97, 30.23], [-9.53, 5.94, 30.78], [-12.84, 6.65, 40.85], [-12.24, 3.55, 41.02], [-10.91, 4.85, 38.32], [-2.27, 9.49, 38.22], [-12.85, 6.66, 35.57], [-12.26, 3.57, 35.57], [-11.0, 4.73, 33.05], [-2.17, 9.59, 32.64], [-12.38, 6.64, 29.66], [-12.47, 3.44, 30.19]], "largest_force_eV_per_A": 0.032}, "notes_on_the_results": {"warnings": ["r²SCAN all but closes Mg₂Sn's gap, so its edges are less sure.", "The Fermi level has reached r²SCAN's own conduction band, whose carriers hold it back, so the barriers are less sure. The edges are read just behind the relaxed atoms.", "A negative barrier's size isn't reliable, since the edges were corrected after the charge had settled, and the k-mesh misses the band's extremum. It means that there is little or no barrier, and that the other is about the gap."]}, "run_times": ["structure search with the learned potential PET-MAD and D3 (224 atoms): 283 s on 16 vCPUs (AMD EPYC).", "r²SCAN+rVV10 potentials and edges of a bulk crystal in our DFT code (3 atoms): 4 s on 16 vCPUs (AMD EPYC).", "HSE06 band edges of a bulk crystal in our DFT code (3 atoms): 6 s on 16 vCPUs (AMD EPYC).", "r²SCAN+rVV10 relaxation of a slab in our DFT code, 3 runs (80 to 224 atoms): 145 to 1,832 s each on 16 vCPUs (AMD EPYC).", "r²SCAN+rVV10 single point of a slab in our DFT code (224 atoms): 779 s on 60 vCPUs (Intel Xeon).", "r²SCAN+rVV10 single point of a slab in our DFT code, 2 runs (80 to 144 atoms): 151 to 361 s each on 16 vCPUs (AMD EPYC)."]}